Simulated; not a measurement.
{"formula": "Tl2Ra2Ca2Cu3O10", "space_group": "Imm2", "property": "orbital make-up of the electronic states", "method": {"name": "r²SCAN+U (U = 3 eV on Cu), with Löwdin's projections of the states", "program": "our DFT code", "known_error": "In our tests on eleven compounds of Cr to Ni, VASP's U, which acts on other orbitals than our DFT code's, gave the d states 1 to 9 points more of the valence edge, in one made the lowest empty state another band's, and moved the d states' centre up by up to 0.4 eV and the anion's p down by up to 0.6 in the five where those were compared, while another choice of orbitals often changes a share by 10 to 60% of itself."}, "notes": ["Our DFT code projects the states on free atoms' orbitals, made orthogonal by Löwdin's method, and our own script averages over energy, so counts and shares are approximate.", "A shell's centre is the mean energy of the middle 80% of its filled states, over all its element's atoms, and its marks are the means around their 10% and 90% points. Its count includes its share of the bonds, so a formally empty shell has one too.", "What a shell has below the lowest energy that is counted, as in the 2s bands of N, O and F, is left out, so its count can be short.", "Energies are from the Fermi level, and states are counted down to −12 eV, or −17 for Tl 6s. A shell may have gaps between its marks, so its centre is a mean and needn't be a level. Weight in a distant band can pull a mark far out, and the centre too.", "The U lowers the filled states of the shell that it acts on and raises the empty ones, so these figures depend on its size.", "Densities of states are of both spins, and are converged to about 5%, except beside narrow peaks and in dips. Those at the Fermi level are averaged over about 0.1 eV, so beside a steep edge they take in its tail.", "The rest of the states lies in shells that aren't named, such as most elements' outer s, or in no orbital, as between the atoms. Most metals' empty p shells aren't projected on, so their neighbours' counts and shares take in part of that weight.", "The empty d shells of Ra and Ca are projected on for the shares, and not for the counts.", "The d shells of Ra and Ca are wide enough to take in part of the neighbours' states, so their weight at the Fermi level can be too high.", "These states are calculated without spin–orbit coupling, which would split Tl 6p.", "The remaining notes are on the crystal's structure and ground state.", "Nearly all the compounds of Ra from which the hull is built are copies of like elements' compounds, so a missing competing phase is likelier than usual.", "r²SCAN+U can choose the wrong magnetic order, or give one to a crystal that really has none."], "caution": "The crystal's structure or ground state is in some doubt; see the notes after the results.", "structure": {"cell": {"a": 3.874, "b": 37, "c": 3.883}, "sites": [["Tl", "4d", 0, 0.2193, 0], ["Ra", "4d", 0, 0.3611, 0.0073], ["Ca", "4d", 0, 0.4572, 0.007], ["Cu", "2a", 0, 0, 0.007], ["Cu", "4d", 0, 0.0827, 0.0071], ["O", "2a", 0, 0, 0.507], ["O", "2b", 0, 0.5, 0.507], ["O", "4d", 0, 0.0843, 0.5071], ["O", "4d", 0, 0.1655, 0.0069], ["O", "4d", 0, 0.2739, 0.0805], ["O", "4d", 0, 0.4157, 0.507]], "relaxed_in": "r²SCAN+U (U = 3 eV on Cu)", "starting_structure": "a guess, made by putting other elements into another crystal's structure, with its cell estimated from like compounds, by learned potentials and a fit to DFT's volumes"}, "values": {"filled_shells": {"Tl 6s": {"electrons_per_atom": 1.0, "centre_eV": -6.95, "lower_mark_eV": -7.4, "upper_mark_eV": -5.4}, "Tl 6p": {"electrons_per_atom": 0.7, "centre_eV": -4.52, "lower_mark_eV": -7.0, "upper_mark_eV": -3.2}, "Cu 3d": {"electrons_per_atom": 9.3, "centre_eV": -4.12, "lower_mark_eV": -5.6, "upper_mark_eV": -1.8}, "O 2p": {"electrons_per_atom": 5.1, "centre_eV": -3.0, "lower_mark_eV": -5.7, "upper_mark_eV": -1.1}}, "states_at_the_fermi_level_per_eV_per_atom": 0.033, "mean_states_per_eV_per_atom_in_ranges_from_the_fermi_level": {"−1.5 to 0 eV": 0.47, "−0.3 to 0 eV": 0.062, "0 to 0.3 eV": 0.038, "0 to 1.5 eV": 0.1}, "shares_at_the_fermi_level_percent": {"O 2p": 64, "Cu 3d": 10, "Tl 6s": 9, "Tl 6p": 2, "the rest": 15}, "states_at_the_fermi_level_per_eV_per_atom_of_its_element": {"Tl 6s": 0.029, "Tl 6p": 0.006, "Ra 6d": 0.001, "Ca 3d": 0.001, "Cu 3d": 0.02, "O 2p": 0.039}}, "ground_state": {"method": "r²SCAN+U", "program": "our DFT code", "energy_above_hull_meV_per_atom": 16, "magnetic_order": "antiferromagnetic"}, "notes_on_the_results": {"notes": ["Within 1.5 eV of the Fermi level the density of states, per eV and atom and averaged over about 0.1 eV, is highest (0.99) at −1.45 eV. It stays above half of that from −2.23 to −0.78 eV, which reaches beyond those 1.5 eV. Within 1.5 eV of the Fermi level it is lowest (0.031) at +0.05 eV.", "The remaining notes are on the crystal's structure and ground state.", "Two compounds that might be among its lowest competing phases, Tl₇Ra₈Ca₈Cu₁₂O₃₉ (structure by analogy, space group I4/mmm, with 74 atoms in its primitive cell) and Tl₅Ra₆Ca₆Cu₉O₂₉ (structure by analogy, space group P4/mmm, with 55 atoms in its primitive cell), went uncalculated, so the energy above the hull may be too low.", "The electrons with a U may settle in several states, and this is the lowest that a search found in this cell.", "The crystal comes out as a metal with its U, which suits insulators: a U favours moments, and an order of charges or orbitals that would open a gap can be missed."]}, "run_times": {"this_property": ["Our DFT code, r²SCAN+U single point with density of states, 2 runs (38 atoms, 7×7×7 k-mesh, 12×12×12 k-mesh for the density of states, spin-polarised): 44 to 58 min each on 32 vCPUs (Intel Xeon).", "Of these, the runs added for the analysis of the shells (methods run: r²SCAN+U) used 31 vCPU-hours.", "Of these, the runs added for the analysis of the Fermi level (methods run: r²SCAN+U) used 24 vCPU-hours.", "A calculation may also rest on runs that weren't added for it."]}}